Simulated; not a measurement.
{"what": "One Ar atom of 50 eV hits a free monolayer of h-BN, at 75° from the normal, as an ion from a plasma would", "aimed_at": "point 2 of an evenly scattered sequence, travelling at 36° from the x axis", "series": "Other records change one of the energy, the projectile, the angle, the aim and the surface.", "method": "Born–Oppenheimer dynamics on r²SCAN forces from plane-wave PAW DFT in VASP, at a cutoff of 400 eV, with the PAW files B_GW, N_GW_new and Ar_GW, the Γ point, Gaussian smearing of 0.08 eV and no dipole correction. Our script moved the atoms by velocity Verlet, with a varying time step. The slab was relaxed in r²SCAN, to forces of 0.01 eV/Å, and starts at rest, with no thermal or zero-point motion. The Ar arrives as a neutral atom with 50 eV far from the surface, and stands for an ion that has been neutralised on its way in. Atoms over 8.1 Å to the side of the first contact have a weak friction, which takes up what would have spread sideways, unless the projectile has touched them or they're off their sites. Spin-polarised states are tried as atoms come loose. They're also tried every 70 steps while a bond is broken. If a trial's state is lower, and the atom or group that gains the moment is loose, that gets the difference back as motion, having been pulled back by too high a state. Otherwise the difference is lost. Whatever comes clear of the slab is taken out of the cell, and its energy is corrected for the rest of its way by calculating it and the slab apart. The run ends 60 fs after the last atom had 1 eV or was on its way out, or at a limit of time or steps. It goes on for up to 510 fs after the hardest collision while a halogen, or a projectile heavier than He, is driven in and most of the energy is potential, since it may then rebound. If a bond has changed, or the slab has gained or lost an atom, it's then relaxed with its back held, which is a sudden quench.", "surface": "The sheet has the bulk crystal's lattice, and hangs free. The cell is B₇₅N₇₅, over 406 Å², and 0.0 Å thick.", "known_errors": "This is one trajectory, and no yield or mean. The first collision changes smoothly with the aim and the energy, but what leaves and what damage stays can change wholly with a shift of a few tenths of an Å, as a real surface's vibrations would bring. The surface is undamaged, where one under a plasma is soon disordered. The electrons stay in their ground state, so an ion's neutralisation energy and any heating of the electrons are left out. The usual cells' sizes and frictions were tested with the learned potential NEP89 and a ZBL repulsion, on 780 impacts of Ar at 25 to 75 eV on 13 surfaces, against cells of about 800 to 1,500 atoms, which for the amorphous ones were wider but no deeper. The projectile's fate was the same in 97%, and the energy that it kept differed by a mean 0.4% of the impact's. Where either cell lost an atom off its top, both lost as many in about 70%. The counts of broken bonds differed by 28% of their mean. The sheet has no substrate, which would stiffen it, and could catch or send back what passes through. This sort of impact hasn't been checked against measurements.", "depths": "Depths count down from the host's top, which is the highest atom of its own elements in the slab at rest, outside any loose molecule, and are negative above that. Bonds are judged by distance.", "first_atoms_near_the_line_of_flight_in_r²SCAN": [{"atom": "N", "depth_Å": 0.0, "off_the_line_by_Å": 1.94, "bonded_to": "3 B", "its_shortest_bond_Å": 1.44, "Bader_charge_e": -2.22}, {"atom": "B", "depth_Å": 0.0, "off_the_line_by_Å": 1.56, "bonded_to": "3 N", "its_shortest_bond_Å": 1.44, "Bader_charge_e": 2.21}, {"atom": "N", "depth_Å": 0.0, "off_the_line_by_Å": 1.74, "bonded_to": "3 B", "its_shortest_bond_Å": 1.44, "Bader_charge_e": -2.22}, {"atom": "N", "depth_Å": 0.0, "off_the_line_by_Å": 1.98, "bonded_to": "3 B", "its_shortest_bond_Å": 1.44, "Bader_charge_e": -2.22}], "outcome_in_r²SCAN": "The Ar is reflected, and keeps 45.72 eV (91.4% of its energy). Nothing else leaves within 181 fs. No bond is left broken or new.", "the_trajectory_in_r²SCAN": {"fs": 181, "steps": 166, "the_projectile's_greatest_depth_Å": -1.91, "its_closest_approaches_Å": {"B": 2.04, "N": 2.15}, "what_came_clear": [{"what": "Ar", "through": "the top", "clear_after_fs": 119, "kinetic_energy_far_away_eV": 45.72, "degrees_from_the_normal": 76, "turned_by_degrees": 29, "cost_of_the_rest_of_its_way_when_taken_out_eV": 0.02}], "greatest_kinetic_energy_of_one_of_the_slab's_atoms_eV": {"B": {"in_the_trajectory": 0.43, "from_a_head-on_collision_of_two_free_atoms": 33.52}, "N": {"in_the_trajectory": 0.93, "from_a_head-on_collision_of_two_free_atoms": 38.44}}, "where_the_energy_is_at_the_end_eV": {"the_motion_of_all_that_left": 45.72, "the_motion_of_all_that_stayed": 2.11, "potential_energy": 1.94, "taken_up_by_friction": 0.22, "lost_by_the_total's_error": 0.0}, "some_steps": {"columns": ["fs", "the projectile's depth, Å", "its kinetic energy, eV", "its nearest atom, Å", "the slab's kinetic energy, eV", "the potential energy, eV"], "rows": [[0.8, -3.48, 50.03, "B 3.56", 0.0, -0.03], [5.0, -3.31, 50.02, "B 3.38", 0.0, -0.02], [9.2, -3.14, 50.0, "N 3.19", 0.0, 0.0], [13.4, -2.98, 49.96, "B 3.10", 0.0, 0.04], [17.6, -2.81, 49.88, "B 2.84", 0.0, 0.11], [21.8, -2.65, 49.72, "B 2.73", 0.01, 0.27], [25.9, -2.49, 49.52, "N 2.72", 0.02, 0.46], [30.1, -2.34, 49.17, "N 2.59", 0.04, 0.8], [51.5, -1.91, 45.53, "B 2.18", 1.41, 3.06], [69.1, -2.13, 44.93, "N 2.39", 2.74, 2.32], [95.5, -3.0, 45.67, "B 3.11", 2.47, 1.85], [117.4, -3.81, 45.74, "N 3.88", 2.17, 2.07], [158.3, null, null, null, 2.08, 2.09]]}}, "the_hardest_collision": {"about": "The step with the greatest force on the projectile, before anything had left. Its potential energy counts from the slab at rest and the projectile far away, and is a single point in each method on r²SCAN's structures.", "fs": 51.5, "depth_Å": -1.91, "nearest_atom": "B", "distance_Å": 2.18, "r²SCAN_force_eV_per_Å": 7.9, "the_projectile's_kinetic_energy_eV": 45.53, "potential_energy_eV": {"r²SCAN": 3.06, "r²SCAN+rVV10": 2.94, "PBEsol": 2.79, "RPBE": 3.35}, "the_methods'_spread": "0.56 eV, which is 1% of the impact's energy"}, "starting_structure": {"about": "36 atoms at and beneath the first contact, relaxed in r²SCAN. All places are in Cartesian Å, with x and y from the aim, and z from the host's top. The line of flight crosses x = y = 0 at z = 2.00.", "cell": [[18.754, -10.828, 0.0], [0.0, 21.655, 0.0], [0.0, 0.0, 14.0]], "r²SCAN_gap_on_these_k-points_eV": 5.44, "atoms": ["N -0.06 0.06 0.00", "B -0.06 -1.38 0.00", "B -1.31 0.78 0.00", "N -1.31 -2.10 0.00", "B 1.19 0.78 0.00", "N -2.56 0.06 0.00", "B -2.56 -1.38 0.00", "N 1.19 -2.10 0.00", "N -1.31 2.23 0.00", "N 2.44 0.06 0.00", "N 1.19 2.23 0.00", "B 2.44 -1.38 0.00", "B -1.31 -3.55 0.00", "B -0.06 2.95 0.00", "B -3.81 0.78 0.00", "B 1.19 -3.55 0.00", "N -3.81 -2.10 0.00", "B -2.56 2.95 0.00", "N -0.06 -4.27 0.00", "N -3.81 2.23 0.00", "B 3.69 0.78 0.00", "N -2.56 -4.27 0.00", "B 2.44 2.95 0.00", "N 3.69 -2.10 0.00", "N -5.06 0.06 0.00", "B -3.81 -3.55 0.00", "B -5.06 -1.38 0.00", "N -0.06 4.39 0.00", "N 2.44 -4.27 0.00", "N 3.69 2.23 0.00", "N -2.56 4.39 0.00", "B 3.69 -3.55 0.00", "B -0.06 -5.71 0.00", "N 4.94 0.06 0.00", "B -1.31 5.11 0.00", "B 4.94 -1.38 0.00"]}, "run_times": ["r²SCAN relaxation in VASP (150 atoms): 1,069 s on 32 vCPUs (AMD EPYC).", "single points of a free atom or molecule in VASP, in several spin states (r²SCAN) (1 atoms): 32 s on 16 vCPUs (AMD EPYC).", "a leg of a r²SCAN trajectory in VASP, 2 runs (151 atoms): 4,254 to 7,296 s each on 32 vCPUs (Intel Xeon).", "single points in VASP (r²SCAN, r²SCAN+rVV10, PBEsol, RPBE), 2 runs (150 to 151 atoms): 364 to 481 s each on 32 vCPUs (Intel Xeon).", "single points of a free atom or molecule in VASP, in several spin states (r²SCAN, r²SCAN+rVV10, PBEsol, RPBE) (1 atoms): 54 s on 16 vCPUs (AMD EPYC).", "r²SCAN single point in VASP, with Bader's charges by critic2 (150 atoms): 297 s on 32 vCPUs (Intel Xeon)."]}